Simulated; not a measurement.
{"reaction": "AlCl3 + SiF2 → Al(SiClF2)Cl2", "what": "Insertion in the gas: SiF2 inserts into the Al–Cl bond.", "about": "One reaction of two uncharged molecules in the gas. The first is a precursor for atomic layer or chemical vapour deposition, a fragment of one or the product of its earlier exchanges, and the other a co-reactant, etchant, by-product or radical that it may meet. Such reactions run where doses overlap, and are only analogues of those on a surface. The reaction was listed by rule, so the same pair may react faster in another way, and its molecules may never have been made. Each is taken as a monomer, though some, such as BH3 and many of Al's, dimerise. Formulas show which atoms are joined, and no multiple bonds.", "method": {"program": "PySCF 2.15.1, in Gaussian basis sets with density fitting. Elements beyond Kr have scalar-relativistic core potentials, and lighter ones no relativity.", "search": "The learned potential OrbMol-v2 searched each molecule's shapes, conformers and spins. It sought the path from random guesses with the bonds half made, and by drawing the free molecules together, and followed each saddle down on both sides. Isomers of one complex are taken to interconvert freely.", "structures": "The lowest few forms of each molecule and the lowest path's saddles were relaxed in ωB97X-D3(BJ), in def2-TZVP with def2-SVP on C and H. So were that path's intermediates, and the reactants' complex and the deepest one where the potential binds them by over 34 kJ/mol, in one whole spin. That functional also gave the harmonic vibrations (by finite differences), the dipoles, the Mayer bond orders and the Hirshfeld charges, whose free atoms are spherical, spin-restricted Hartree–Fock ones.", "energies": "Single points on those structures in def2-TZVPD, with no counterpoise correction. ωB97M-V is the main method, and each molecule has the spin that is lowest in it. Open shells are unrestricted, and so is a singlet saddle, pair's complex or molecule with a partly filled d shell, where ωB97X-D3(BJ) finds that lower. Those states were tested for stability only in that functional, from which the others start. The d⁰ molecules of Cr, Ru and Os were tested too, unless a doubt says otherwise, but are taken as open shells only where all four functionals prefer that by 8 kJ/mol or more, since exact exchange favours it. Other singlet molecules are restricted and untested. r²SCAN has no exact exchange, and usually puts barriers too low. Spin–orbit coupling is left out, but for the levels of free O, OH and halogen atoms, which are from separate first-order PBE0 runs in our DFT code.", "CCSD(T)": "On restricted Hartree–Fock orbitals with a frozen core, in def2-TZVPP, plus MP2's change on going to def2-QZVPP. It isn't extrapolated to a complete basis. Transition metals' outer s and p shells, and the d shells of Ga to Br and In to I, are correlated in these valence bases with no counterpoise correction, which overbinds their saddles and complexes (by up to 26 kJ/mol, or 39%, in a few tests in MP2).", "thermal_terms": "Ideal gases at 1 bar, of rigid rotors with unscaled harmonic vibrations, each in one conformer. The entropy of modes under about 100 cm⁻¹ is damped by Grimme's formula. All the methods share these terms.", "rates": "Transition-state theory from the free reactants over each saddle, with Eckart's tunnelling. That is in series with their meeting, as hard spheres 5 Å across, and with the products' parting, by detailed balance with such a meeting (or for a single product, with its falling apart at kT/h). They're forward rates, in the limit of high pressure, with any complex in a steady state. An error of 10 kJ/mol changes one eightfold at 300 °C. The shared entropies' error can be tenfold too, and isn't in the spread."}, "known_errors": ["Against measurements on small molecules, ωB97M-V missed three of our five marks. Its reaction enthalpies are off by 7 kJ/mol on average (8%) in 27 cases with no transition metal, which passed, and by 20 (24%) in 14 with one, which missed. Its 16 rates of abstraction are off threefold on average, which passed. Its 12 other rates are off twentyfold, and their changes between like cases by 106%, which missed. The worst are its only two of transition metals: Ti(NMe2)4 with NH3 is ten million times too slow, for no known reason, and Fe(CO)4 with H2, which changes spin, 20,000 times too fast. Its 20 activation energies are off by 7 kJ/mol (42%), which missed. In that order CCSD(T), which lacks that Ti case, is off by 6%, 16%, elevenfold, eightfold and 21%. Four more cases have no calculated rate. Nearly all the rates are of silanes and germanes, and none is of Mo, W, Ru, Rh or Ir, nor of an exchange between centres, a silylation, an addition to an oxo or a transfer of O.", "In 47 random cases with a rate, most of them small, a separate search from other random starts gave one over ten times higher in 1 (2%), by 300,000 times, and over ten times lower in 2.", "DFT refines only the potential's lowest saddle for a stage, unless that fails. "], "molecules": {"AlCl3": {"spin": "singlet", "reacting_bonds": ["Al–Cl 2.07 Å, order 1.27"], "charges_e": ["Al +0.54"], "dipole_D": 0.0, "symmetry_number": 6}, "SiF2": {"spin": "singlet", "dipole_D": 1.09, "symmetry_number": 2}, "Al(SiClF2)Cl2": {"spin": "singlet", "reacting_bonds": ["Al–Si 2.42 Å, order 0.90", "Si–Cl 2.04 Å, order 1.19"], "charges_e": ["Al +0.47", "Si +0.36"], "dipole_D": 0.65, "symmetry_number": 1}}, "the_parted_bond_in_the_product": "Al–Cl 3.66 Å, order 0.05", "reaction_enthalpy_at_298_K_kJ_mol": {"ωB97M-V": -64.2, "PW6B95-D3(BJ)": -80.3, "PBE0-D3(BJ)": -97.0, "r²SCAN-D4": -97.5, "CCSD(T)": -76.9, "range": "33.3 kJ/mol, 40% of their mean size", "signs": "agree"}, "of_which_zero_point_kJ_mol": 6.9, "reaction_entropy_at_298_K_J_mol_K": -142.2, "ωB97M-V_reaction_free_energy_at_1_bar_kJ_mol": {"100 °C": -10.2, "200 °C": 5.2, "300 °C": 20.6, "400 °C": 35.9}, "paths": [{"whole_spin": "singlet", "tries": 64, "path": "The lowest found. A lower one may exist.", "stages": [{"no_barrier": "On the potential the free reactants can fall together into the product with no barrier. ωB97X-D3(BJ) single points at 25 places on that approach, from +0 to -110 kJ/mol over those molecules in their lowest spins, show none over 4 kJ/mol, though one between two of them wouldn't show, and that functional and basis tend to bind more than ωB97M-V does."}], "lowest_complexes_found": [{"what": "the reactants' complex", "enthalpy_over_the_free_reactants_at_298_K_kJ_mol": {"ωB97M-V": -84.8, "PW6B95-D3(BJ)": -87.8, "PBE0-D3(BJ)": -87.8, "r²SCAN-D4": -90.0, "range": "5.2 kJ/mol, 6% of their mean size", "signs": "agree"}, "entropy_at_298_K_J_mol_K": -152.1, "parting": ["Al–Cl 2.21 Å, order 0.79"], "forming": ["Al–Si 3.03 Å, order 0.05", "Si–Cl 2.46 Å, order 0.54"], "other_bonds_between_the_two": ["Al–F 1.82 Å, order 0.60"], "charge_on_the_first_reactants_atoms_e": -0.04}]}], "rates": {"no_saddle": "The methods enter only by the reaction's free energy, so their agreement says nothing of the rate's error.", "°C": [100, 200, 300, 400], "log10_rate_constant_cm3_per_molecule_and_s": {"hard spheres": [-9.5, -9.4, -9.4, -9.4]}, "ωB97M-V_log10_chance_per_collision": [0.0, 0.0, 0.0, -0.1], "ωB97M-V_limited_at_300_°C_by": "the reactants' meeting, so this is only a ceiling, and the need to line up can make the real rate far lower"}, "doubts": ["A single product has to lose its energy in collisions, so at a reactor's low pressure the rate can be far lower, or the product may fall apart in another way."], "run_times": ["search over shapes, conformers and spins, with the learned potential OrbMol-v2, 3 runs (3 to 7 atoms): 10 to 16 s each on 4 vCPUs (AMD EPYC, Intel Xeon).", "ωB97X-D3(BJ) relaxations and vibrations, and single points in four functionals, in PySCF, 2 runs (3 to 4 atoms): 40 to 68 s each on 4 vCPUs (AMD EPYC).", "ωB97X-D3(BJ) relaxations and vibrations, and single points in four functionals, in PySCF (7 atoms): 448 s on 8 vCPUs (Intel Xeon).", "search for a reaction's path, with the learned potential OrbMol-v2 (7 atoms): 114 s on 16 vCPUs (Intel Xeon).", "ωB97X-D3(BJ) single points along a path, in PySCF (7 atoms): 171 s on 8 vCPUs (AMD EPYC).", "ωB97X-D3(BJ) relaxation of a complex, its vibrations, and single points in four functionals, in PySCF (7 atoms): 245 s on 8 vCPUs (AMD EPYC).", "CCSD(T) in a triple-zeta basis, and MP2 in that and a quadruple-zeta one, in PySCF, 2 runs (3 to 4 atoms): 43 to 81 s each on 4 vCPUs (AMD EPYC).", "CCSD(T) in a triple-zeta basis, and MP2 in that and a quadruple-zeta one, in PySCF (7 atoms): 740 s on 8 vCPUs (Intel Xeon)."]}